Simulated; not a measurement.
{"formula": "Zr6Sb2P", "space_group": "P-62m", "property": "Bader charges", "method": {"name": "r²SCAN, with Bader's analysis of the density", "program": "our DFT code", "known_error": "In our tests on over 100 crystals, our DFT code's and VASP's mean charges of an element differed by 0.01 e in the median, and by about 0.3 e at most, in perchlorates, where our DFT code's match a calculation with all the electrons."}, "notes": ["A Bader charge is not an oxidation state: in a salt it's usually smaller, and in an alloy it also counts how the atoms share the space.", "Our own script averages the atoms' charges, and gives any maximum of the density on a bond between two like atoms of a non-metal or metalloid to those atoms.", "Electrons between the atoms, as in an electride, count as an atom's unless the density has a maximum there.", "The values leave out spin–orbit coupling."], "values": {"mean_charges_e": {"Zr": 0.97, "Sb": -1.82, "P": -2.17}, "mean_basin_volumes_Å3": {"Zr": 17.9, "Sb": 31.0, "P": 22.5}}, "structure": {"cell": {"a": 7.575, "c": 3.859}, "sites": [["Zr", "3f", 0.2413, 0, 0], ["Zr", "3g", 0.6124, 0, 0.5], ["Sb", "2c", "1/3", "2/3", 0], ["P", "1b", 0, 0, 0.5]], "relaxed_in": "r²SCAN", "starting_structure": "a guess, made by putting other elements into another crystal's structure, and relaxing or resizing it with learned potentials"}, "ground_state": {"method": "r²SCAN", "program": "our DFT code", "energy_above_hull_meV_per_atom": 1, "magnetic_order": "none"}, "run_times": {"this_property": ["Our DFT code, r²SCAN single point with Bader charges (9 atoms, 637 k-points): 32 s on 4 vCPUs (AMD EPYC)."]}}